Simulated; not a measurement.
{"material": "P2₁ HfZrO₄(10-2) [ferroelectric hafnia (210)] on P6₃mc GaN(11-20)", "family": "junctions of semiconductors and insulators", "design": {"substrate": "GaN", "film": "HfZrO4 P2_1", "fit": 1}, "method": "One abrupt interface between two stoichiometric slabs in vacuum, at 0 K, with the film strained to the substrate. Indices are on the axes of each space group's standard setting. Each crystal was relaxed beforehand in r²SCAN+rVV10 in VASP. The learned potential PET-MAD ranked its faces and endings, and with D3 chose the arrangement, and but for magnetic metals and some other magnets set the film's thinning and inner displacements and each slab's far face, which DFT holds as they are. r²SCAN+rVV10 in our DFT code (PAW, 480 eV, dipole correction) relaxed up to 6 Å on each side of the interface, and the same atoms of each slab alone, for up to three pairs of endings. The values are those of the pair with the highest work of separation less the cost of its two cuts, which is the potential's less what the bare slabs gain in DFT. Band edges are those of the unstrained bulk crystals in HSE06, plus any spin–orbit shift from r²SCAN in VASP, lined up by the atoms' potentials in each slab's middle, and followed to the interface along any field there.", "check_against_measurements": {"summary": "The valence offsets were compared with published measurements on 103 pairs, whatever face was measured, and the conduction offsets on 40, many of them derived from measured gaps. They were 0.91 and 0.93 eV off (root mean square). Half of the valence offsets were within 0.38 eV, but 19 missed by over 1 eV, and the worst by 3.9 eV. Sorted afterwards, those with a face that is said to be made neutral by a partly filled plane, or with a warning of a field, did no better than predicting no change, and those with a gap of over 6 eV were about 1.2 eV off. The work and the dipole are unchecked. About a fifth of the library was added after this comparison: most of its magnets, ordered alloys and semimetals, every crystal of over 24 atoms, and those with Pr, Nd or a noble gas.", "properties": {"valence offset": {"bar": "missed, with a mean error in a change of 0.92 eV, against a bar of 0.35 and 1.76 for predicting no change", "least_change_taken_as_resolved": "0.95 eV"}, "conduction offset": {"bar": "missed, with a mean error in a change of 0.70 eV, against a bar of 0.35 and 1.42 for predicting no change", "least_change_taken_as_resolved": "0.95 eV"}}}, "warnings": ["HfZrO₄ is a small ordered cell, which stands for a crystal whose mixed atoms are usually disordered. Its gap and band edges may differ from a random one's by a few tenths of an eV.", "Nothing tests how far the two crystals would react in time, or whether this interface could be grown. Other faces, endings or oxygen contents can give very different values."], "substrate": {"formula": "GaN", "space_group": "P6_3mc", "lattice_lengths_A": [3.182, 3.182, 5.183], "face": "(11-20)", "cells_in_the_ending": 1, "outer_planes_before_relaxing": "Ga₂N₂, Ga₂N₂ at 1.6 Å", "on_the_relaxed_bare_face": "each element's outermost atom lies at a depth of 0.0 Å for N and 0.2 Å for Ga", "hse06_gap_eV": 3.2, "r2scan_rvv10_gap_without_spin_orbit_coupling_eV": 2.32, "spin_orbit_coupling_included": true, "bare_ionisation_energy_eV": 6.63, "bare_electron_affinity_eV": 3.43}, "film": {"formula": "HfZrO4", "space_group": "P2_1", "lattice_lengths_A": [5.039, 5.06, 5.247], "face": "(10-2)", "cells_in_the_ending": 1, "outer_planes_before_relaxing": "HfO, ZrO at 0.3 Å, O₃ at 0.7 Å, O₂ at 1.1 Å", "on_the_relaxed_bare_face": "each element's outermost atom lies at a depth of 0.0 Å for O, 0.7 Å for Zr and 0.9 Å for Hf", "note": "The lattice lengths are the unstrained crystal's, and the bare levels the strained film's.", "hse06_gap_eV": 5.72, "r2scan_rvv10_gap_without_spin_orbit_coupling_eV": 4.6, "spin_orbit_coupling_included": true, "bare_ionisation_energy_eV": 7.71, "bare_electron_affinity_eV": 1.99}, "fit": "1 cell of HfZrO₄(10-2) on 2 of GaN(11-20), with [010] along [0001], in 57.1 Å² and 192 atoms; the film is strained by +2.4% and −3.0% in the plane and +0.8% along its normal", "values": {"valence_offset_eV": -1.45, "conduction_offset_eV": 1.07, "work_of_separation_J_per_m2": 1.63, "shortest_distance_across_A": 1.91, "interface_dipole_eV": -0.36, "alignment": "straddling (type I), with the lower conduction edge in GaN and the higher valence edge in GaN"}, "standard_errors": {}, "definitions": {"valence_offset_eV": "The film's valence edge less the substrate's.", "conduction_offset_eV": "The film's conduction edge less the substrate's.", "work_of_separation_J_per_m2": "The energy to part the interface into two relaxed slabs, with the film still strained.", "shortest_distance_across_A": "The shortest distance between an atom of the substrate and one of the film.", "interface_dipole_eV": "How far joining raises the film's levels against the substrate's, from where a common vacuum level puts them."}, "search": ["the learned potential PET-MAD, with D3's dispersion, relaxed 32 placings, and has a work of separation of 1.59 J/m² for this one", "GaN ends, before relaxing and in one cell of its face, in Ga₂N₂, Ga₂N₂ at 1.6 Å", "HfZrO₄ ends, before relaxing and in one cell of its face, in HfO, ZrO at 0.3 Å, O₃ at 0.7 Å, O₂ at 1.1 Å", "HfZrO₄'s indices are on its ordered cell's axes, and its (10-2) is the (210) face of its parent ferroelectric hafnia", "HfZrO₄ is chiral, and the search may have laid it in either hand"], "other_endings": [], "bonding": "shortest distance across 1.91 Å (O–Ga, the film's atom first); contacts within 1.17 times their covalent radii and 0.7 Å of both atoms' shortest: O–Ga 7.0 per nm² at 1.91–2.16 Å, Zr–N 3.5 per nm² at 2.34–2.65 Å, Hf–N 3.5 per nm² at 2.39–2.73 Å", "structure": {"cell_A": [[5.183, 0.0, 0.0], [0.0, 11.024, 0.0], [0.0, 0.0, 50.4]], "symbols": "Ga Ga N N Ga Ga N N Ga Ga N N Ga Ga N N Ga Ga N N Ga Ga N N Ga Ga N N Ga Ga N N Ga Ga N N Ga Ga N N Ga Ga N N Ga Ga N N Ga Ga N N Ga Ga N N Ga Ga N N Ga Ga N N Ga Ga N N Ga Ga N N Ga Ga N N Ga Ga N N Ga Ga N N Ga Ga N N Ga Ga N N Ga Ga N N Hf O Zr O O O O O O Zr O Hf Hf O Zr O O O O O O Zr O Hf Hf O Zr O O O O O O Zr O Hf Hf O Zr O O O O O O Zr O Hf Hf O Zr O O O O O O Zr O Hf Hf O Zr O O O O O O Zr O Hf Hf O Zr O O O O O O Zr O Hf Hf O Zr O O O O O O Zr O Hf", "substrate_atoms": 96, "positions_from_the_learned_potential_A": [[5.06, 0.73, 6.89], [2.46, 4.78, 6.88], [3.25, 0.93, 6.66], [0.66, 4.57, 6.66], [5.18, 3.65, 8.2], [2.59, 1.86, 8.21], [3.23, 3.68, 8.24], [0.64, 1.84, 8.24], [5.18, 0.91, 9.86], [2.59, 4.6, 9.86], [3.22, 0.93, 9.83], [0.63, 4.58, 9.83], [5.18, 3.67, 11.43], [2.59, 1.84, 11.43], [3.23, 3.67, 11.43], [0.64, 1.84, 11.43], [5.18, 0.92, 13.02], [2.59, 4.59, 13.02], [3.23, 0.92, 13.02], [0.64, 4.59, 13.02], [5.18, 3.67, 14.61], [2.59, 1.84, 14.61], [3.23, 3.67, 14.61], [0.64, 1.84, 14.61], [5.18, 0.92, 16.2], [2.59, 4.59, 16.2], [3.23, 0.92, 16.2], [0.64, 4.59, 16.2], [5.18, 3.67, 17.79], [2.59, 1.84, 17.79], [3.23, 3.67, 17.79], [0.64, 1.84, 17.79], [5.17, 0.91, 19.36], [2.59, 4.6, 19.39], [3.22, 0.93, 19.4], [0.64, 4.59, 19.37], [5.16, 3.67, 20.94], [2.56, 1.87, 20.99], [3.21, 3.72, 21.0], [0.6, 1.83, 20.93], [5.12, 0.86, 22.49], [2.58, 4.65, 22.65], [3.15, 0.97, 22.61], [0.62, 4.56, 22.54], [4.97, 3.5, 23.95], [2.23, 2.0, 24.13], [3.09, 3.69, 24.21], [0.39, 1.72, 24.07], [5.06, 6.24, 6.89], [2.46, 10.3, 6.88], [3.25, 6.45, 6.66], [0.66, 10.09, 6.66], [5.18, 9.17, 8.2], [2.59, 7.37, 8.21], [3.23, 9.19, 8.24], [0.64, 7.35, 8.24], [5.18, 6.42, 9.86], [2.59, 10.11, 9.86], [3.22, 6.44, 9.83], [0.63, 10.09, 9.83], [5.18, 9.19, 11.43], [2.59, 7.35, 11.43], [3.23, 9.19, 11.43], [0.64, 7.35, 11.43], [5.18, 6.43, 13.02], [2.59, 10.11, 13.02], [3.23, 6.43, 13.02], [0.64, 10.11, 13.02], [5.18, 9.19, 14.61], [2.59, 7.35, 14.61], [3.23, 9.19, 14.61], [0.64, 7.35, 14.61], [5.18, 6.43, 16.2], [2.59, 10.11, 16.2], [3.23, 6.43, 16.2], [0.64, 10.11, 16.2], [5.18, 9.19, 17.79], [2.59, 7.35, 17.79], [3.23, 9.19, 17.79], [0.64, 7.35, 17.79], [0.01, 6.42, 19.37], [2.6, 10.11, 19.38], [3.24, 6.44, 19.39], [0.65, 10.11, 19.36], [0.03, 9.16, 20.93], [2.63, 7.36, 21.0], [3.26, 9.2, 20.96], [0.68, 7.33, 20.95], [0.07, 6.4, 22.54], [2.63, 10.16, 22.54], [3.32, 6.5, 22.66], [0.69, 10.07, 22.49], [0.15, 9.03, 24.03], [2.73, 7.69, 24.14], [3.44, 9.44, 24.15], [0.87, 7.24, 24.07], [1.66, 0.57, 42.84], [2.83, 1.89, 43.66], [3.69, 6.02, 43.03], [2.63, 7.5, 43.74], [2.43, 4.47, 42.87], [4.97, 4.3, 42.72], [2.9, 10.04, 42.73], [0.34, 9.93, 42.65], [0.29, 6.74, 42.32], [1.57, 8.37, 42.25], [0.12, 1.54, 41.95], [3.67, 2.88, 42.13], [1.11, 4.98, 41.31], [2.84, 6.38, 41.22], [4.09, 10.33, 41.06], [2.72, 1.07, 41.15], [2.67, 8.79, 40.55], [0.05, 8.66, 40.35], [2.46, 3.55, 40.45], [5.03, 3.46, 40.27], [0.53, 0.02, 39.91], [1.16, 1.91, 39.86], [0.42, 6.04, 39.66], [3.88, 7.24, 39.6], [1.32, 9.44, 38.85], [3.14, 10.54, 38.89], [3.82, 3.73, 38.57], [3.06, 5.57, 38.58], [2.53, 2.06, 38.23], [5.13, 1.97, 38.07], [2.54, 7.92, 38.07], [5.12, 7.83, 37.91], [0.51, 4.33, 37.62], [1.24, 6.2, 37.59], [0.5, 10.44, 37.3], [3.83, 0.51, 37.29], [1.24, 2.7, 36.51], [3.09, 3.79, 36.51], [3.83, 8.03, 36.21], [3.1, 9.9, 36.19], [2.53, 6.4, 35.89], [5.13, 6.31, 35.73], [2.54, 1.24, 35.73], [5.12, 1.14, 35.57], [0.51, 8.67, 35.27], [1.24, 10.53, 35.25], [0.5, 3.75, 34.95], [3.83, 4.85, 34.95], [1.24, 7.03, 34.17], [3.09, 8.13, 34.16], [3.83, 1.35, 33.87], [3.1, 3.21, 33.84], [2.53, 10.74, 33.54], [5.13, 10.64, 33.38], [2.54, 5.57, 33.38], [5.12, 5.48, 33.22], [0.51, 1.98, 32.93], [1.24, 3.85, 32.9], [0.5, 8.09, 32.61], [3.83, 9.19, 32.6], [1.24, 0.35, 31.82], [3.09, 1.44, 31.82], [3.83, 5.68, 31.52], [3.1, 7.55, 31.5], [2.53, 4.05, 31.2], [5.13, 3.96, 31.04], [2.54, 9.91, 31.04], [5.12, 9.86, 30.92], [0.54, 6.29, 30.62], [1.22, 8.18, 30.59], [0.5, 1.43, 30.24], [3.81, 2.52, 30.24], [1.24, 4.68, 29.49], [3.1, 5.76, 29.48], [3.85, 10.02, 29.23], [3.12, 0.87, 29.13], [2.52, 8.36, 28.85], [5.1, 8.26, 28.86], [2.5, 3.19, 28.6], [5.08, 3.23, 28.54], [0.59, 10.59, 28.31], [1.2, 1.52, 28.27], [0.43, 5.71, 27.94], [3.79, 6.87, 27.89], [1.24, 8.98, 27.23], [3.22, 10.09, 27.15], [3.83, 3.33, 26.76], [2.97, 5.2, 26.82], [2.69, 1.67, 26.04], [5.07, 1.54, 26.74], [2.53, 7.57, 26.27], [5.12, 7.58, 26.46], [0.23, 4.19, 25.68], [1.15, 5.96, 26.02], [0.66, 10.05, 25.57], [4.09, 0.1, 25.74]], "relaxed_positions_A": [[5.06, 0.73, 6.89], [2.46, 4.78, 6.88], [3.25, 0.93, 6.66], [0.66, 4.57, 6.66], [5.18, 3.65, 8.2], [2.59, 1.86, 8.21], [3.23, 3.68, 8.24], [0.64, 1.84, 8.24], [5.18, 0.91, 9.86], [2.59, 4.6, 9.86], [3.22, 0.93, 9.83], [0.63, 4.58, 9.83], [5.18, 3.67, 11.43], [2.59, 1.84, 11.43], [3.23, 3.67, 11.43], [0.64, 1.84, 11.43], [5.18, 0.92, 13.02], [2.59, 4.59, 13.02], [3.23, 0.92, 13.02], [0.64, 4.59, 13.02], [5.18, 3.67, 14.61], [2.59, 1.84, 14.61], [3.23, 3.67, 14.61], [0.64, 1.84, 14.61], [5.18, 0.92, 16.2], [2.59, 4.59, 16.2], [3.23, 0.92, 16.2], [0.64, 4.59, 16.2], [5.18, 3.67, 17.79], [2.59, 1.84, 17.79], [3.23, 3.67, 17.79], [0.64, 1.84, 17.79], [5.17, 0.91, 19.36], [2.59, 4.6, 19.39], [3.22, 0.93, 19.4], [0.64, 4.59, 19.37], [5.16, 3.67, 20.95], [2.55, 1.88, 20.99], [3.21, 3.72, 21.01], [0.6, 1.83, 20.94], [5.11, 0.86, 22.49], [2.57, 4.65, 22.66], [3.14, 0.98, 22.63], [0.62, 4.56, 22.55], [4.96, 3.5, 23.95], [2.22, 2.0, 24.14], [3.09, 3.69, 24.23], [0.37, 1.71, 24.08], [5.06, 6.24, 6.89], [2.46, 10.3, 6.88], [3.25, 6.45, 6.66], [0.66, 10.09, 6.66], [5.18, 9.17, 8.2], [2.59, 7.37, 8.21], [3.23, 9.19, 8.24], [0.64, 7.35, 8.24], [5.18, 6.42, 9.86], [2.59, 10.11, 9.86], [3.22, 6.44, 9.83], [0.63, 10.09, 9.83], [5.18, 9.19, 11.43], [2.59, 7.35, 11.43], [3.23, 9.19, 11.43], [0.64, 7.35, 11.43], [5.18, 6.43, 13.02], [2.59, 10.11, 13.02], [3.23, 6.43, 13.02], [0.64, 10.11, 13.02], [5.18, 9.19, 14.61], [2.59, 7.35, 14.61], [3.23, 9.19, 14.61], [0.64, 7.35, 14.61], [5.18, 6.43, 16.2], [2.59, 10.11, 16.2], [3.23, 6.43, 16.2], [0.64, 10.11, 16.2], [5.18, 9.19, 17.79], [2.59, 7.35, 17.79], [3.23, 9.19, 17.79], [0.64, 7.35, 17.79], [0.01, 6.42, 19.37], [2.59, 10.11, 19.38], [3.24, 6.44, 19.4], [0.64, 10.11, 19.36], [0.03, 9.16, 20.93], [2.63, 7.36, 21.0], [3.26, 9.2, 20.96], [0.68, 7.32, 20.95], [0.07, 6.4, 22.55], [2.62, 10.17, 22.54], [3.32, 6.5, 22.67], [0.69, 10.07, 22.5], [0.14, 9.03, 24.03], [2.72, 7.69, 24.13], [3.43, 9.44, 24.15], [0.86, 7.24, 24.07], [1.66, 0.57, 42.83], [2.82, 1.9, 43.65], [3.69, 6.02, 43.02], [2.63, 7.5, 43.74], [2.43, 4.47, 42.86], [4.97, 4.31, 42.71], [2.9, 10.04, 42.73], [0.33, 9.93, 42.64], [0.28, 6.74, 42.31], [1.57, 8.37, 42.24], [0.12, 1.54, 41.94], [3.67, 2.88, 42.12], [1.11, 4.99, 41.3], [2.84, 6.38, 41.22], [4.08, 10.34, 41.05], [2.72, 1.08, 41.14], [2.67, 8.8, 40.54], [0.05, 8.66, 40.34], [2.46, 3.56, 40.44], [5.03, 3.46, 40.26], [0.53, 0.02, 39.91], [1.16, 1.92, 39.86], [0.42, 6.04, 39.65], [3.88, 7.25, 39.59], [1.32, 9.45, 38.84], [3.14, 10.55, 38.88], [3.81, 3.73, 38.56], [3.06, 5.58, 38.57], [2.52, 2.07, 38.23], [5.13, 1.98, 38.07], [2.53, 7.93, 38.07], [5.11, 7.84, 37.91], [0.51, 4.33, 37.61], [1.24, 6.2, 37.58], [0.5, 10.44, 37.29], [3.82, 0.52, 37.28], [1.23, 2.7, 36.5], [3.09, 3.8, 36.5], [3.83, 8.04, 36.21], [3.1, 9.91, 36.18], [2.52, 6.4, 35.88], [5.13, 6.31, 35.72], [2.53, 1.24, 35.72], [5.11, 1.15, 35.56], [0.51, 8.67, 35.26], [1.24, 10.54, 35.24], [0.5, 3.75, 34.94], [3.82, 4.85, 34.94], [1.23, 7.04, 34.16], [3.09, 8.14, 34.16], [3.83, 1.35, 33.86], [3.1, 3.22, 33.83], [2.52, 10.74, 33.53], [5.13, 10.65, 33.38], [2.53, 5.58, 33.38], [5.11, 5.49, 33.22], [0.51, 1.98, 32.92], [1.24, 3.85, 32.89], [0.5, 8.09, 32.6], [3.82, 9.19, 32.59], [1.23, 0.35, 31.81], [3.09, 1.45, 31.81], [3.83, 5.69, 31.52], [3.1, 7.56, 31.49], [2.52, 4.05, 31.19], [5.13, 3.96, 31.03], [2.53, 9.92, 31.03], [5.12, 9.87, 30.91], [0.54, 6.29, 30.62], [1.22, 8.18, 30.58], [0.5, 1.43, 30.23], [3.81, 2.53, 30.22], [1.24, 4.69, 29.48], [3.11, 5.76, 29.48], [3.84, 10.02, 29.21], [3.13, 0.87, 29.12], [2.51, 8.36, 28.84], [5.09, 8.26, 28.86], [2.5, 3.2, 28.6], [5.08, 3.24, 28.54], [0.6, 10.58, 28.32], [1.2, 1.52, 28.25], [0.44, 5.72, 27.94], [3.79, 6.87, 27.88], [1.23, 8.97, 27.22], [3.22, 10.09, 27.14], [3.82, 3.32, 26.75], [2.97, 5.2, 26.81], [2.67, 1.66, 26.05], [5.06, 1.53, 26.74], [2.52, 7.57, 26.28], [5.11, 7.58, 26.44], [0.23, 4.18, 25.68], [1.15, 5.96, 26.01], [0.65, 10.05, 25.57], [4.08, 0.1, 25.72]], "largest_force_eV_per_A": 0.066}, "run_times": ["structure search with the learned potential PET-MAD and D3 (192 atoms): 808 s on 16 vCPUs (AMD EPYC).", "r²SCAN+rVV10 potentials and edges of a bulk crystal in our DFT code, 2 runs (4 to 12 atoms): 6 to 9 s each on 16 vCPUs (AMD EPYC, Intel Xeon).", "HSE06 band edges of a bulk crystal in our DFT code, 2 runs (4 to 12 atoms): 9 to 15 s each on 16 vCPUs (Intel Xeon).", "r²SCAN+rVV10 relaxation of a slab in our DFT code, 3 runs (96 to 192 atoms): 139 to 514 s each on 16 vCPUs (AMD EPYC).", "r²SCAN+rVV10 single point of a slab in our DFT code, 3 runs (96 to 192 atoms): 44 to 159 s each on 16 vCPUs (AMD EPYC)."]}